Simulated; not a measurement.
{"material": "P4₂/mnm GeO₂(100) on P4/nmm ThOTe(001)", "family": "junctions of semiconductors and insulators", "design": {"substrate": "ThOTe", "film": "GeO2", "fit": 1}, "method": "One abrupt interface between two stoichiometric slabs in vacuum, at 0 K, with the film strained to the substrate. Indices are on the axes of each space group's standard setting. Each crystal was relaxed beforehand in r²SCAN+rVV10 in VASP. The learned potential PET-MAD ranked its faces and endings, and with D3 chose the arrangement, and but for magnetic metals and some other magnets set the film's thinning and inner displacements and each slab's far face, which DFT holds as they are. r²SCAN+rVV10 in our DFT code (PAW, 480 eV, dipole correction) relaxed up to 6 Å on each side of the interface, and the same atoms of each slab alone, for up to three pairs of endings. The values are those of the pair with the highest work of separation less the cost of its two cuts, which is the potential's less what the bare slabs gain in DFT. Band edges are those of the unstrained bulk crystals in HSE06, plus any spin–orbit shift from r²SCAN in VASP, lined up by the atoms' potentials in each slab's middle, and followed to the interface along any field there.", "check_against_measurements": {"summary": "The valence offsets were compared with published measurements on 103 pairs, whatever face was measured, and the conduction offsets on 40, many of them derived from measured gaps. They were 0.91 and 0.93 eV off (root mean square). Half of the valence offsets were within 0.38 eV, but 19 missed by over 1 eV, and the worst by 3.9 eV. Sorted afterwards, those with a face that is said to be made neutral by a partly filled plane, or with a warning of a field, did no better than predicting no change, and those with a gap of over 6 eV were about 1.2 eV off. The work and the dipole are unchecked. About a fifth of the library was added after this comparison: most of its magnets, ordered alloys and semimetals, every crystal of over 24 atoms, and those with Pr, Nd or a noble gas.", "properties": {"valence offset": {"bar": "missed, with a mean error in a change of 0.92 eV, against a bar of 0.35 and 1.76 for predicting no change", "least_change_taken_as_resolved": "0.95 eV"}, "conduction offset": {"bar": "missed, with a mean error in a change of 0.70 eV, against a bar of 0.35 and 1.42 for predicting no change", "least_change_taken_as_resolved": "0.95 eV"}}}, "warnings": ["Nothing tests how far the two crystals would react in time, or whether this interface could be grown. Other faces, endings or oxygen contents can give very different values."], "caution": "Some of these results are doubtful; see the notes after them.", "substrate": {"formula": "ThOTe", "space_group": "P4/nmm", "lattice_lengths_A": [4.131, 4.131, 7.666], "face": "(001)", "cells_in_the_ending": 1, "outer_planes_before_relaxing": "Te, Th at 1.5 Å, O₂ at 2.8 Å", "on_the_relaxed_bare_face": "each element's outermost atom lies at a depth of 0.0 Å for Te, 1.6 Å for Th and 2.9 Å for O", "hse06_gap_eV": 0.54, "r2scan_rvv10_gap_without_spin_orbit_coupling_eV": 0.61, "spin_orbit_coupling_included": true, "bare_ionisation_energy_eV": 5.44, "bare_electron_affinity_eV": 4.9}, "film": {"formula": "GeO2", "space_group": "P4_2/mnm", "lattice_lengths_A": [4.4, 4.4, 2.875], "face": "(100)", "cells_in_the_ending": 1, "outer_planes_before_relaxing": "O, Ge at 0.9 Å, O at 1.7 Å, O at 2.2 Å", "on_the_relaxed_bare_face": "each element's outermost atom lies at a depth of 0.0 Å for O and 1.0 Å for Ge", "note": "The lattice lengths are the unstrained crystal's, and the bare levels the strained film's.", "hse06_gap_eV": 3.75, "r2scan_rvv10_gap_without_spin_orbit_coupling_eV": 2.51, "spin_orbit_coupling_included": true, "bare_ionisation_energy_eV": 9.57, "bare_electron_affinity_eV": 5.82}, "fit": "4 cells of GeO₂(100) on 3 of ThOTe(001), with [001] along [110], in 51.2 Å² and 150 atoms; the film is strained by +1.6% and −0.4% in the plane and −0.6% along its normal", "values": {"valence_offset_eV": -3.7, "conduction_offset_eV": -0.49, "work_of_separation_J_per_m2": 0.24, "shortest_distance_across_A": 3.27, "interface_dipole_eV": 0.43, "alignment": "staggered (type II), with the lower conduction edge in GeO₂ and the higher valence edge in ThOTe"}, "standard_errors": {"valence_offset_eV": 0.2, "conduction_offset_eV": 0.2, "interface_dipole_eV": 0.2}, "definitions": {"valence_offset_eV": "The film's valence edge less the substrate's.", "conduction_offset_eV": "The film's conduction edge less the substrate's.", "work_of_separation_J_per_m2": "The energy to part the interface into two relaxed slabs, with the film still strained.", "shortest_distance_across_A": "The shortest distance between an atom of the substrate and one of the film.", "interface_dipole_eV": "How far joining raises the film's levels against the substrate's, from where a common vacuum level puts them.", "standard_errors": "Rough allowances for tied endings, a field in a slab, charge in r²SCAN's bands or a semimetal's gap on the k-mesh. They aren't statistical, and leave out the method's own error."}, "search": ["the learned potential PET-MAD, with D3's dispersion, relaxed 32 placings, and has a work of separation of 0.34 J/m² for this one", "ThOTe ends, before relaxing and in one cell of its face, in Te, Th at 1.5 Å, O₂ at 2.8 Å", "GeO₂ ends, before relaxing and in one cell of its face, in O, Ge at 0.9 Å, O at 1.7 Å, O at 2.2 Å"], "other_endings": [], "bonding": "shortest distance across 3.27 Å (O–Te, the film's atom first); contacts within 1.17 times their covalent radii and 0.7 Å of both atoms' shortest: none", "structure": {"cell_A": [[4.131, 4.131, 0.0], [-8.261, 4.131, 0.0], [0.0, 0.0, 56.0]], "symbols": "Te Th O O Th Te Te Th O O Th Te Te Th O O Th Te Te Th O O Th Te Te Th O O Th Te Te Th O O Th Te Te Th O O Th Te Te Th O O Th Te Te Th O O Th Te O Ge O O Ge O O Ge O O Ge O O Ge O O Ge O O Ge O O Ge O O Ge O O Ge O O Ge O O Ge O O Ge O O Ge O O Ge O O Ge O O Ge O O Ge O O Ge O O Ge O O Ge O O Ge O O Ge O O Ge O O Ge O O Ge O O Ge O O Ge O O Ge O O Ge O O Ge O O Ge O", "substrate_atoms": 54, "positions_from_the_learned_potential_A": [[-2.07, 4.13, 7.57], [-4.13, 6.2, 9.12], [-4.13, 4.13, 10.36], [-2.07, 6.2, 10.36], [-2.07, 4.13, 11.63], [-4.13, 6.2, 13.1], [-2.07, 4.13, 15.22], [-4.13, 6.2, 16.71], [-4.13, 4.13, 17.99], [-2.07, 6.2, 17.99], [-2.07, 4.13, 19.27], [-4.13, 6.2, 20.76], [-2.07, 4.13, 22.89], [-4.14, 6.19, 24.41], [-4.13, 4.12, 25.63], [-2.06, 6.19, 25.63], [-2.07, 4.13, 26.92], [-4.13, 6.2, 28.34], [-6.2, 4.13, 7.57], [-0.0, 2.06, 9.12], [-4.13, 8.26, 10.36], [2.06, 2.07, 10.36], [-6.2, 4.13, 11.63], [-0.0, 2.07, 13.1], [-6.2, 4.13, 15.22], [-0.0, 2.07, 16.71], [0.0, 0.0, 17.99], [2.07, 2.07, 17.99], [-6.2, 4.13, 19.27], [-0.0, 2.07, 20.76], [-6.2, 4.13, 22.89], [-0.0, 2.06, 24.39], [-0.0, 0.01, 25.63], [2.05, 2.07, 25.63], [-6.2, 4.13, 26.9], [0.01, 2.05, 28.45], [2.06, 4.13, 7.57], [-0.0, 6.2, 9.12], [-0.0, 4.13, 10.36], [-2.07, 2.07, 10.36], [2.06, 4.13, 11.63], [0.0, 6.2, 13.1], [2.07, 4.13, 15.22], [0.0, 6.2, 16.71], [-0.0, 4.13, 17.99], [-2.07, 2.07, 17.99], [2.07, 4.13, 19.27], [0.0, 6.2, 20.76], [2.07, 4.13, 22.89], [-0.01, 6.19, 24.4], [-0.0, 4.13, 25.65], [-2.07, 2.06, 25.66], [2.06, 4.13, 26.91], [-4.14, 2.07, 28.44], [0.36, 1.66, 48.43], [-0.31, 0.27, 47.47], [-6.78, 4.68, 46.68], [-1.16, 1.12, 46.09], [-0.76, 2.79, 45.27], [-3.43, 7.52, 44.42], [0.19, 1.84, 43.94], [-0.25, 0.21, 43.09], [-6.89, 4.79, 42.22], [-1.21, 1.18, 41.77], [-0.76, 2.79, 40.9], [-3.42, 7.51, 40.03], [0.19, 1.83, 39.58], [-0.25, 0.21, 38.71], [-6.89, 4.79, 37.85], [-1.21, 1.18, 37.4], [-0.76, 2.79, 36.53], [-3.42, 7.52, 35.66], [0.19, 1.85, 35.18], [-0.24, 0.21, 34.35], [-6.84, 4.74, 33.51], [-1.09, 1.06, 32.92], [-0.81, 2.84, 32.15], [-3.23, 7.34, 31.16], [-4.8, 2.7, 48.43], [-1.34, 5.43, 47.47], [0.45, 5.71, 46.68], [-2.19, 6.28, 46.09], [-5.93, 3.82, 45.27], [-0.33, 4.43, 44.42], [-4.98, 2.87, 43.94], [-1.28, 5.37, 43.09], [0.34, 5.82, 42.22], [-2.24, 6.34, 41.77], [-5.93, 3.83, 40.9], [-0.32, 4.41, 40.03], [-4.97, 2.86, 39.58], [-1.28, 5.37, 38.71], [0.34, 5.82, 37.85], [-2.24, 6.34, 37.4], [-5.93, 3.83, 36.53], [-0.33, 4.42, 35.66], [-4.98, 2.88, 35.18], [-1.28, 5.37, 34.35], [0.39, 5.77, 33.5], [-2.12, 6.22, 32.92], [-5.98, 3.88, 32.17], [-0.14, 4.22, 31.15], [2.43, 3.73, 48.43], [1.76, 2.33, 47.47], [-4.71, 6.74, 46.68], [0.91, 3.18, 46.09], [1.3, 4.86, 45.27], [-5.49, 5.46, 44.42], [2.25, 3.91, 43.94], [1.82, 2.28, 43.09], [-4.82, 6.86, 42.22], [0.86, 3.24, 41.77], [1.3, 4.86, 40.9], [-5.49, 5.45, 40.03], [2.26, 3.9, 39.58], [1.82, 2.28, 38.71], [-4.82, 6.86, 37.85], [0.86, 3.24, 37.4], [1.3, 4.86, 36.53], [-5.49, 5.46, 35.66], [2.25, 3.91, 35.18], [1.82, 2.27, 34.35], [-4.77, 6.8, 33.51], [0.98, 3.12, 32.92], [1.25, 4.91, 32.15], [-5.31, 5.26, 31.16], [-2.73, 4.76, 48.43], [-3.41, 3.37, 47.47], [-1.61, 3.64, 46.68], [-4.25, 4.22, 46.09], [-3.86, 5.89, 45.27], [-2.4, 2.36, 44.42], [-2.91, 4.94, 43.94], [-3.35, 3.31, 43.09], [-1.72, 3.76, 42.22], [-4.3, 4.27, 41.77], [-3.86, 5.89, 40.9], [-2.39, 2.35, 40.03], [-2.9, 4.93, 39.58], [-3.35, 3.31, 38.71], [-1.72, 3.76, 37.85], [-4.3, 4.27, 37.4], [-3.86, 5.89, 36.53], [-2.39, 2.35, 35.66], [-2.91, 4.94, 35.18], [-3.34, 3.31, 34.35], [-1.67, 3.7, 33.5], [-4.19, 4.16, 32.92], [-3.92, 5.94, 32.16], [-2.2, 2.16, 31.15]], "relaxed_positions_A": [[-2.07, 4.13, 7.57], [-4.13, 6.2, 9.12], [-4.13, 4.13, 10.36], [-2.07, 6.2, 10.36], [-2.07, 4.13, 11.63], [-4.13, 6.2, 13.1], [-2.07, 4.13, 15.22], [-4.13, 6.2, 16.71], [-4.13, 4.13, 17.99], [-2.07, 6.2, 17.99], [-2.07, 4.13, 19.27], [-4.13, 6.2, 20.76], [-2.07, 4.13, 22.89], [-4.13, 6.2, 24.37], [-4.13, 4.12, 25.63], [-2.06, 6.19, 25.62], [-2.06, 4.13, 26.9], [-4.13, 6.19, 28.42], [-6.2, 4.13, 7.57], [-0.0, 2.06, 9.12], [-4.13, 8.26, 10.36], [2.06, 2.07, 10.36], [-6.2, 4.13, 11.63], [0.0, 2.07, 13.1], [-6.2, 4.13, 15.22], [0.0, 2.07, 16.71], [0.0, 0.0, 17.99], [2.07, 2.07, 17.99], [-6.2, 4.13, 19.27], [0.0, 2.07, 20.76], [-6.2, 4.13, 22.89], [0.0, 2.06, 24.36], [-0.01, 0.01, 25.64], [2.05, 2.07, 25.64], [-6.2, 4.13, 26.89], [0.02, 2.05, 28.52], [2.06, 4.13, 7.57], [-0.0, 6.2, 9.12], [0.0, 4.13, 10.36], [-2.07, 2.07, 10.36], [2.06, 4.13, 11.63], [0.0, 6.2, 13.1], [2.07, 4.13, 15.22], [0.0, 6.2, 16.71], [0.0, 4.13, 17.99], [-2.07, 2.07, 17.99], [2.07, 4.13, 19.27], [0.0, 6.2, 20.76], [2.07, 4.13, 22.89], [-0.0, 6.2, 24.36], [0.0, 4.13, 25.66], [-2.06, 2.06, 25.66], [2.06, 4.13, 26.9], [-4.15, 2.09, 28.49], [0.37, 1.66, 48.58], [-0.3, 0.27, 47.61], [-6.77, 4.67, 46.83], [-1.15, 1.12, 46.23], [-0.76, 2.79, 45.41], [-3.42, 7.52, 44.57], [0.19, 1.84, 44.08], [-0.24, 0.21, 43.23], [-6.88, 4.79, 42.36], [-1.2, 1.17, 41.91], [-0.76, 2.79, 41.04], [-3.41, 7.51, 40.18], [0.2, 1.83, 39.73], [-0.24, 0.21, 38.86], [-6.88, 4.79, 37.99], [-1.2, 1.17, 37.54], [-0.76, 2.79, 36.67], [-3.42, 7.52, 35.82], [0.19, 1.85, 35.33], [-0.24, 0.21, 34.48], [-6.83, 4.73, 33.67], [-1.09, 1.06, 33.07], [-0.81, 2.85, 32.28], [-3.26, 7.37, 31.34], [-4.79, 2.69, 48.58], [-1.33, 5.43, 47.61], [0.46, 5.71, 46.83], [-2.18, 6.28, 46.23], [-5.92, 3.82, 45.41], [-0.32, 4.42, 44.57], [-4.97, 2.87, 44.08], [-1.27, 5.37, 43.23], [0.35, 5.82, 42.36], [-2.23, 6.34, 41.91], [-5.92, 3.82, 41.04], [-0.32, 4.41, 40.18], [-4.96, 2.86, 39.73], [-1.27, 5.37, 38.86], [0.35, 5.82, 37.99], [-2.23, 6.34, 37.54], [-5.92, 3.82, 36.67], [-0.32, 4.43, 35.82], [-4.97, 2.88, 35.33], [-1.27, 5.37, 34.48], [0.4, 5.77, 33.67], [-2.12, 6.22, 33.07], [-5.98, 3.88, 32.3], [-0.16, 4.26, 31.34], [2.44, 3.73, 48.58], [1.77, 2.33, 47.61], [-4.7, 6.74, 46.83], [0.92, 3.18, 46.23], [1.31, 4.86, 45.41], [-5.49, 5.46, 44.57], [2.26, 3.91, 44.08], [1.82, 2.27, 43.23], [-4.81, 6.85, 42.36], [0.87, 3.24, 41.91], [1.31, 4.86, 41.04], [-5.48, 5.44, 40.18], [2.27, 3.89, 39.73], [1.82, 2.27, 38.86], [-4.81, 6.85, 37.99], [0.87, 3.24, 37.54], [1.31, 4.86, 36.67], [-5.49, 5.46, 35.81], [2.25, 3.91, 35.33], [1.82, 2.28, 34.48], [-4.76, 6.8, 33.67], [0.98, 3.13, 33.06], [1.25, 4.93, 32.29], [-5.33, 5.28, 31.34], [-2.73, 4.76, 48.58], [-3.4, 3.36, 47.61], [-1.6, 3.64, 46.83], [-4.25, 4.22, 46.23], [-3.85, 5.89, 45.41], [-2.39, 2.36, 44.57], [-2.9, 4.94, 44.08], [-3.34, 3.31, 43.23], [-1.72, 3.76, 42.36], [-4.3, 4.27, 41.91], [-3.85, 5.89, 41.04], [-2.38, 2.35, 40.18], [-2.9, 4.93, 39.73], [-3.34, 3.31, 38.86], [-1.72, 3.76, 37.99], [-4.3, 4.27, 37.54], [-3.85, 5.89, 36.67], [-2.39, 2.37, 35.82], [-2.91, 4.94, 35.34], [-3.33, 3.31, 34.48], [-1.66, 3.7, 33.67], [-4.19, 4.16, 33.07], [-3.92, 5.95, 32.29], [-2.23, 2.2, 31.34]], "largest_force_eV_per_A": 0.154}, "notes_on_the_results": {"warnings": ["In r²SCAN's narrower gaps the two crystals' bands overlap, so charge that passes between them may make the offsets too small."]}, "run_times": ["structure search with the learned potential PET-MAD and D3 (150 atoms): 526 s on 16 vCPUs (AMD EPYC).", "r²SCAN+rVV10 potentials and edges of a bulk crystal in our DFT code, 2 runs (6 atoms): 4 to 5 s each on 16 vCPUs (AMD EPYC).", "HSE06 band edges of a bulk crystal in our DFT code, 2 runs (6 atoms): 5 to 14 s each on 16 vCPUs (AMD EPYC).", "r²SCAN+rVV10 relaxation of a slab in our DFT code, 3 runs (54 to 150 atoms): 109 to 1,348 s each on 16 vCPUs (Intel Xeon).", "r²SCAN+rVV10 single point of a slab in our DFT code, 3 runs (54 to 150 atoms): 103 to 221 s each on 16 vCPUs (Intel Xeon)."]}